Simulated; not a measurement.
{"reaction": "SiHCl3 + H2O2 → SiCl3OOH + H2", "what": "Protolysis in the gas: the OOH of H2O2 takes the place of H on Si, and that leaves with its H.", "about": "One reaction of two uncharged molecules in the gas. The first is a precursor for atomic layer or chemical vapour deposition, a fragment of one or the product of its earlier exchanges, and the other a co-reactant, etchant, by-product or radical that it may meet. Such reactions run where doses overlap, and are only analogues of those on a surface. The reaction was listed by rule, so the same pair may react faster in another way, and its molecules may never have been made. Each is taken as a monomer, though some, such as BH3 and many of Al's, dimerise. Formulas show which atoms are joined, and no multiple bonds.", "method": {"program": "PySCF 2.15.1, in Gaussian basis sets with density fitting. Elements beyond Kr have scalar-relativistic core potentials, and lighter ones no relativity.", "search": "The learned potential OrbMol-v2 searched each molecule's shapes, conformers and spins. It sought the path from random guesses with the bonds half made, and by drawing the free molecules together, and followed each saddle down on both sides. Isomers of one complex are taken to interconvert freely.", "structures": "The lowest few forms of each molecule and the lowest path's saddles were relaxed in ωB97X-D3(BJ), in def2-TZVP with def2-SVP on C and H. So were that path's intermediates, and the reactants' complex and the deepest one where the potential binds them by over 34 kJ/mol, in one whole spin. That functional also gave the harmonic vibrations (by finite differences), the dipoles, the Mayer bond orders and the Hirshfeld charges, whose free atoms are spherical, spin-restricted Hartree–Fock ones.", "energies": "Single points on those structures in def2-TZVPD, with no counterpoise correction. ωB97M-V is the main method, and each molecule has the spin that is lowest in it. Open shells are unrestricted, and so is a singlet saddle, pair's complex or molecule with a partly filled d shell, where ωB97X-D3(BJ) finds that lower. Those states were tested for stability only in that functional, from which the others start. The d⁰ molecules of Cr, Ru and Os were tested too, unless a doubt says otherwise, but are taken as open shells only where all four functionals prefer that by 8 kJ/mol or more, since exact exchange favours it. Other singlet molecules are restricted and untested. r²SCAN has no exact exchange, and usually puts barriers too low. Spin–orbit coupling is left out, but for the levels of free O, OH and halogen atoms, which are from separate first-order PBE0 runs in our DFT code.", "CCSD(T)": "On restricted Hartree–Fock orbitals with a frozen core, in def2-TZVPP, plus MP2's change on going to def2-QZVPP. It isn't extrapolated to a complete basis. Transition metals' outer s and p shells, and the d shells of Ga to Br and In to I, are correlated in these valence bases with no counterpoise correction, which overbinds their saddles and complexes (by up to 26 kJ/mol, or 39%, in a few tests in MP2).", "thermal_terms": "Ideal gases at 1 bar, of rigid rotors with unscaled harmonic vibrations, each in one conformer. The entropy of modes under about 100 cm⁻¹ is damped by Grimme's formula. All the methods share these terms.", "rates": "Transition-state theory from the free reactants over each saddle, with Eckart's tunnelling. That is in series with their meeting, as hard spheres 5 Å across, and with the products' parting, by detailed balance with such a meeting (or for a single product, with its falling apart at kT/h). They're forward rates, in the limit of high pressure, with any complex in a steady state. An error of 10 kJ/mol changes one eightfold at 300 °C. The shared entropies' error can be tenfold too, and isn't in the spread."}, "known_errors": ["Against measurements on small molecules, ωB97M-V missed three of our five marks. Its reaction enthalpies are off by 7 kJ/mol on average (8%) in 27 cases with no transition metal, which passed, and by 20 (24%) in 14 with one, which missed. Its 16 rates of abstraction are off threefold on average, which passed. Its 12 other rates are off twentyfold, and their changes between like cases by 106%, which missed. The worst are its only two of transition metals: Ti(NMe2)4 with NH3 is ten million times too slow, for no known reason, and Fe(CO)4 with H2, which changes spin, 20,000 times too fast. Its 20 activation energies are off by 7 kJ/mol (42%), which missed. In that order CCSD(T), which lacks that Ti case, is off by 6%, 16%, elevenfold, eightfold and 21%. Four more cases have no calculated rate. Nearly all the rates are of silanes and germanes, and none is of Mo, W, Ru, Rh or Ir, nor of an exchange between centres, a silylation, an addition to an oxo or a transfer of O.", "In 47 random cases with a rate, most of them small, a separate search from other random starts gave one over ten times higher in 1 (2%), by 300,000 times, and over ten times lower in 2.", "DFT refines only the potential's lowest saddle for a stage, unless that fails. "], "molecules": {"SiHCl3": {"spin": "singlet", "reacting_bonds": ["Si–H 1.47 Å, order 0.94"], "charges_e": ["Si +0.35"], "dipole_D": 0.83, "symmetry_number": 3}, "H2O2": {"spin": "singlet", "reacting_bonds": ["H–O 0.97 Å, order 0.98"], "dipole_D": 1.85, "symmetry_number": 2}, "SiCl3OOH": {"spin": "singlet", "reacting_bonds": ["Si–O 1.66 Å, order 1.14; summed over that group's 2 donor atoms, 1.26"], "charges_e": ["Si +0.39"], "dipole_D": 1.54, "symmetry_number": 1}, "H2": {"spin": "singlet", "reacting_bonds": ["H–H 0.76 Å, order 1.00"], "dipole_D": 0.0, "symmetry_number": 2}}, "reaction_enthalpy_at_298_K_kJ_mol": {"ωB97M-V": -82.4, "PW6B95-D3(BJ)": -79.3, "PBE0-D3(BJ)": -72.7, "r²SCAN-D4": -89.6, "CCSD(T)": -81.9, "range": "16.9 kJ/mol, 21% of their mean size", "signs": "agree"}, "of_which_zero_point_kJ_mol": -18.7, "reaction_entropy_at_298_K_J_mol_K": -35.1, "ωB97M-V_reaction_free_energy_at_1_bar_kJ_mol": {"100 °C": -69.2, "200 °C": -66.1, "300 °C": -63.3, "400 °C": -60.8}, "paths": [{"whole_spin": "singlet", "tries": 240, "path": "The lowest found. A lower one may exist.", "stages": [{"saddle_between": "the reactants' complex and the products' complex, by descents in DFT", "imaginary_mode_cm-1": "1365i", "enthalpy_over_the_free_reactants_at_298_K_kJ_mol": {"ωB97M-V": 136.2, "PW6B95-D3(BJ)": 133.4, "PBE0-D3(BJ)": 124.9, "r²SCAN-D4": 112.8, "CCSD(T)": 145.2, "range": "32.4 kJ/mol, 25% of their mean size", "signs": "agree"}, "of_which_zero_point_kJ_mol": -7.2, "entropy_at_298_K_J_mol_K": -161.0, "parting": ["Si–H 1.69 Å, order 0.55", "H–O 1.15 Å, order 0.49"], "forming": ["Si–O 1.80 Å, order 0.80; summed over that group's 2 donor atoms, 0.86", "H–H 1.11 Å, order 0.35"], "other_bonds_between_the_two": ["Si–H 1.92 Å, order 0.15"], "charge_on_the_first_reactants_atoms_e": -0.08, "structure_Å": "Cl 0.00 0.00 0.00; Si -1.79 0.97 -0.07; H -1.91 0.62 -1.72; Cl -3.44 -0.16 0.32; Cl -1.66 2.06 1.72; O -2.88 3.59 -0.60; H -2.68 3.58 0.36; O -2.09 2.47 -1.02; H -2.31 1.65 -1.79"}]}], "rates": {"°C": [100, 200, 300, 400], "log10_rate_constant_cm3_per_molecule_and_s": {"ωB97M-V": [-33.3, -29.4, -26.7, -24.8], "PW6B95-D3(BJ)": [-32.9, -29.1, -26.5, -24.6], "PBE0-D3(BJ)": [-31.7, -28.1, -25.7, -24.0], "r²SCAN-D4": [-30.0, -26.8, -24.6, -23.0], "CCSD(T)": [-34.5, -30.4, -27.6, -25.5], "range": [4.5, 3.6, 3.0, 2.5]}, "ωB97M-V_log10_chance_per_collision": [-23.9, -20.1, -17.5, -15.6], "ωB97M-V_limited_at_300_°C_by": "a saddle", "ωB97M-V_tunnelling_factor_at_the_highest_saddle": [4.6, 2.3, 1.7, 1.5]}, "run_times": ["search over shapes, conformers and spins, with the learned potential OrbMol-v2, 4 runs (2 to 7 atoms): 12 to 20 s each on 4 vCPUs (AMD EPYC, Intel Xeon).", "ωB97X-D3(BJ) relaxations and vibrations, and single points in four functionals, in PySCF, 2 runs (5 to 7 atoms): 83 to 274 s each on 8 vCPUs (Intel Xeon).", "ωB97X-D3(BJ) relaxations and vibrations, and single points in four functionals, in PySCF, 2 runs (2 to 4 atoms): 8 to 23 s each on 4 vCPUs (AMD EPYC).", "search for a reaction's path, with the learned potential OrbMol-v2, 2 runs (9 atoms): 230 to 315 s each on 16 vCPUs (AMD EPYC).", "ωB97X-D3(BJ) saddle search and vibrations, and single points in four functionals, in PySCF (9 atoms): 603 s on 8 vCPUs (AMD EPYC).", "CCSD(T) in a triple-zeta basis, and MP2 in that and a quadruple-zeta one, in PySCF, 2 runs (7 to 9 atoms): 511 to 766 s each on 8 vCPUs (AMD EPYC, Intel Xeon).", "CCSD(T) in a triple-zeta basis, and MP2 in that and a quadruple-zeta one, in PySCF, 3 runs (2 to 5 atoms): 4 to 143 s each on 4 vCPUs (AMD EPYC)."]}